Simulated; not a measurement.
{"formula": "TiIr6Zn5", "space_group": "Cmmm", "property": "Bader charges", "method": {"name": "r²SCAN, with Bader's analysis of the density", "program": "our DFT code", "known_error": "In our tests on over 100 crystals, our DFT code's and VASP's mean charges of an element differed by 0.01 e in the median, and by about 0.3 e at most, in perchlorates, where our DFT code's match a calculation with all the electrons."}, "notes": ["Sites are numbered by element in the order of the structure's list, and are given only where an element's atoms differ by 0.05 e or more.", "A Bader charge is not an oxidation state: in a salt it's usually smaller, and in an alloy it also counts how the atoms share the space.", "Our own script averages the atoms' charges, and gives any maximum of the density on a bond between two like atoms of a non-metal or metalloid to those atoms.", "Electrons between the atoms, as in an electride, count as an atom's unless the density has a maximum there.", "The values leave out spin–orbit coupling."], "structure": {"cell": {"a": 4.26, "b": 12.753, "c": 6.048}, "sites": [["Ti", "2a", 0, 0, 0], ["Ir", "4l", 0, 0.5, 0.2518], ["Ir", "8n", 0, 0.1674, 0.2504], ["Zn", "2d", 0, 0, 0.5], ["Zn", "4i", 0, 0.3339, 0], ["Zn", "4j", 0, 0.3342, 0.5]], "relaxed_in": "r²SCAN", "starting_structure": "a guess, made by putting other elements into a known structure and scaling its cell"}, "values": {"mean_charges_e": {"Ti": 1.65, "Ir": -0.77, "Zn": 0.59}, "charges_of_unlike_sites_e": {"Ir1": -0.83, "Ir2": -0.73}, "mean_basin_volumes_Å3": {"Ti": 8.2, "Ir": 18.0, "Zn": 9.6}}, "ground_state": {"method": "r²SCAN", "program": "our DFT code", "energy_above_hull_meV_per_atom": 42, "magnetic_order": "none"}, "run_times": {"this_property": ["Our DFT code, r²SCAN single point with Bader charges (12 atoms, 540 k-points): 29 s on 4 vCPUs (AMD EPYC)."]}}